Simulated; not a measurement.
{"property": "local vibrational modes of a defect", "host": "wurtzite ZnO", "formula": "ZnO", "defect": "Al on a site of Zn paired with N on a site of O", "symbol": "Al_Zn–N_O", "charge": "0", "space_group_of_the_host": "P6_3mc", "series": ["Local modes of N on a site of O paired with another defect, in wurtzite ZnO", "Local modes of Al_Zn–N_O in wurtzite ZnO, by charge", "Local modes of Al_Zn–N_O(0) across hosts"], "method": "Every value is calculated by DFT, and not measured, in the plane-wave PAW program VASP 6.6.1, and is in the meta-GGA r²SCAN unless it's under another method's name. The cell has 72 sites, on the lattice of r²SCAN in our DFT code, with one mean-value k-point, a cutoff of 500 eV and the PAW files Al, N_GW_new, O_GW_new and Zn_GW. Each run began with a rough one in PBEsol. The form and spin that it starts from were the lowest at this charge in HSE06, in a search of many sites, shapes and spins in our DFT code, on an earlier build, in which this charge is stable for some Fermi levels. That leaves out states whose carrier spreads into the host's bands. Such a search misses a lower form in about 4% of cases. r²SCAN relaxed that start, and moved each light atom (N#2 and Al#1) by ±0.02 Å along three axes. The other force constants began as the perfect supercell's in r²SCAN, with guessed springs for new bonds. Those that a local mode needs were then calculated, by further moves along it, until at least 95% of it lay along calculated moves. That analysis is by our own code. To compare methods, the screened hybrid HSE06 and the GGAs PBEsol and RPBE were each set to relax the defect in that cell, and to move it there along the highest of those modes, up to three (only the highest of a degenerate set), allowing for a small change in their shape. All keep that one lattice. Each method's own would change its values. There is no dispersion term, spin–orbit coupling, temperature or zero-point expansion of the lattice.", "lab_check": "For modes of heavier atoms, r²SCAN passed a check against 45 measured lines in semiconductors, with none in an oxide. It found no mode for one. Its harmonic values of the rest were 2.0% off on average and 9% at worst, and its changes between defects in one host were 8% off, with the right sign in 269 of the 270 that were over 3%. HSE06 was about 2% off, and PBEsol and RPBE 3 to 4% too low. Over both H and heavier atoms, 45 isotope shifts were 4.6% off. Most of the measured lines were read in abstracts, reviews and tables, and no mode in a gap of the host's bands was among them.", "known_error": "In 95 defects in oxides, nitrides and other crystals with wide gaps, a cell of about twice this size changed local modes by 0.5% on average and 2.6% at most, but for one that relaxed otherwise. A 2×2×2 k-mesh changed those of about 120 defects by 0.2% on average and 3% at most. Harder PAW files at 950 eV changed 115 defects' modes by 0.5% on average and 7% at most. Moving every atom changed three defects' by at most 0.2%. A mode near a band's edge can count as local in one cell and not in another, and one can be missed if it's weakly localised, above all in a gap, or if it lies mostly on a displaced neighbour. Under 1,000 cm⁻¹ HSE06's values, which come from its forces, are now and then rough. ", "definitions": "A local mode here lies outside the perfect crystal's phonon bands (over 1% above their top, or in a gap and 2.5% clear of them), and has at least 30% of its kinetic energy on the light atoms and their neighbours. The defect's other atoms may have modes of their own, which are given apart, and only where they were calculated and lie over 2% above the bands. The point group is that of the atoms within about 3 Å of the defect, to 0.05 Å. Modes that it makes degenerate are given as one, at their mean, since the cell's shape and its k-points can split them, and can lower the point group too. Wavenumbers are harmonic unless they're called anharmonic, and are for each element's commonest isotope. Whether a mode shows in infrared absorption or Raman scattering isn't calculated. A light atom's force constants and own wavenumbers are with every other atom held, along its three principal axes, and aren't lines of a spectrum. Its quartiles are those of the wavenumbers among which its kinetic energy along that axis is shared once all atoms move. Inside the host's bands these are rough, since they rest mostly on the perfect crystal's force constants, and are no sharp lines. A small v is a vacancy.", "structure_in_r²SCAN": {"shape": "One Al lies on a 4-fold site of Zn, with 1 N at 1.81 Å and 3 O at 1.81 Å. One N lies on a 4-fold site of O, with 1 Al at 1.81 Å and 3 Zn at 1.94 to 1.95 Å. Those two atoms are 1.81 Å apart.", "point_group": "Cs", "atoms_Å": {"Al#1": "0.000 0.000 0.000", "N#2": "1.490 -0.855 -0.571", "O#3": "-1.513 -0.825 -0.561", "O#4": "-0.041 1.723 -0.562", "O#5": "-0.045 0.024 1.814", "Zn#6": "1.604 -2.712 -0.027", "Zn#7": "3.153 -0.019 -0.026", "Zn#8": "1.611 -0.930 -2.512", "Zn#9": "1.617 -0.931 2.524", "Zn#10": "1.621 2.775 -0.011", "Zn#11": "-1.588 -2.786 -0.006"}, "largest_force_left_eV/Å": 0.004}, "electrons_in_r²SCAN": {"net_spin_μB": 0, "least_gap_within_one_spin_at_the_k_point_eV": 2.12, "energies_of_other_net_spins_above_it_unrelaxed_eV": {"2 μB": 2.2}}, "top_of_the_host's_phonon_bands_in_r²SCAN": "584 cm⁻¹, from the force constants of a perfect cell of 140 sites. Those lack the long-range field of the longest longitudinal optical waves, which may lie higher, or in a gap. Without that field a gap among the optical bands can also close, and a mode in it then isn't listed.", "local_modes": [{"r²SCAN_wavenumber_cm⁻¹": 802, "degeneracy": 1, "lies": "37% above the host's phonon bands", "motion": "It's shared by Al#1 and N#2.", "shares_of_its_kinetic_energy": {"N#2": 0.72, "Al#1": 0.26}, "moves_for_a_longest_of_1": {"Al#1": "-0.36 0.20 0.13", "N#2": "0.82 -0.48 -0.31"}, "changes_of_bonds_with_those_moves": {"Al#1–N#2": 1.43, "N#2–Zn#6": -0.44, "N#2–Zn#7": -0.44, "N#2–Zn#8": -0.39, "Al#1–O#3": -0.18, "Al#1–O#4": -0.17, "Al#1–O#5": -0.14}, "direction_of_N#2's_move": "72° from the c axis", "isotopes_in_r²SCAN": [{"change": "¹⁵N in place of ¹⁴N at N#2", "wavenumber_cm⁻¹": 783, "shift_cm⁻¹": -19.2}], "by_method_cm⁻¹": {"r²SCAN": 802, "HSE06": 813, "PBEsol": 776, "RPBE": 806}, "methods'_range_as_%_of_their_mean": 4.6}, {"r²SCAN_wavenumber_cm⁻¹": 658, "degeneracy": 1, "lies": "13% above the host's phonon bands", "shares_of_its_kinetic_energy": {"Al#1": 0.35, "O#3": 0.35, "O#4": 0.19}, "moves_for_a_longest_of_1": {"Al#1": "0.43 0.64 0.08", "N#2": "-0.01 -0.10 -0.02", "O#3": "-0.85 -0.44 -0.28", "O#4": "0.01 -0.71 0.19", "O#5": "-0.04 -0.07 -0.07"}, "changes_of_bonds_with_those_moves": {"Al#1–O#3": 1.68, "Al#1–O#4": -1.3, "Al#1–O#5": -0.15}, "direction_of_Al#1's_move": "84° from the c axis", "by_method_cm⁻¹": {"r²SCAN": 658, "HSE06": 659, "PBEsol": 634, "RPBE": 661}, "methods'_range_as_%_of_their_mean": 4.1}, {"r²SCAN_wavenumber_cm⁻¹": 651, "degeneracy": 1, "lies": "12% above the host's phonon bands", "shares_of_its_kinetic_energy": {"Al#1": 0.35, "O#5": 0.31, "O#4": 0.16, "O#3": 0.07}, "moves_for_a_longest_of_1": {"Al#1": "-0.19 0.24 -0.75", "N#2": "-0.03 0.00 0.09", "O#3": "0.40 0.16 0.19", "O#4": "0.07 -0.66 0.25", "O#5": "-0.06 0.03 1.00"}, "changes_of_bonds_with_those_moves": {"N#2–Zn#8": 0.1, "Al#1–O#3": -0.74, "Al#1–O#4": -1.17, "Al#1–O#5": 1.74}, "direction_of_Al#1's_move": "22° from the c axis", "by_method_cm⁻¹": {"r²SCAN": 651, "HSE06": 653, "PBEsol": 629, "RPBE": 654}, "methods'_range_as_%_of_their_mean": 4.0}, {"r²SCAN_wavenumber_cm⁻¹": 644, "degeneracy": 1, "lies": "10% above the host's phonon bands", "shares_of_its_kinetic_energy": {"O#5": 0.3, "O#4": 0.28, "O#3": 0.21, "Al#1": 0.1, "N#2": 0.04}, "moves_for_a_longest_of_1": {"Al#1": "0.30 -0.24 -0.20", "N#2": "0.33 -0.21 -0.08", "O#3": "-0.74 -0.31 -0.20", "O#4": "-0.12 0.92 -0.23", "O#5": "-0.12 0.07 0.99", "Zn#6": "0.00 0.05 -0.02", "Zn#7": "-0.05 -0.02 -0.01"}, "changes_of_bonds_with_those_moves": {"N#2–Zn#6": -0.26, "N#2–Zn#7": -0.22, "N#2–Zn#8": -0.16, "Al#1–O#3": 0.9, "Al#1–O#4": 1.13, "Al#1–O#5": 1.2}, "isotopes_in_r²SCAN": [{"change": "¹⁵N in place of ¹⁴N at N#2", "wavenumber_cm⁻¹": 643, "shift_cm⁻¹": -1.1}]}, {"r²SCAN_wavenumber_cm⁻¹": 612, "degeneracy": 1, "lies": "5% above the host's phonon bands, but so near them that the longest longitudinal optical waves, which the cell lacks, may reach it", "shares_of_its_kinetic_energy": {"N#2": 0.77, "O#3": 0.03, "Zn#7": 0.03, "Zn#6": 0.03, "O#4": 0.02}, "moves_for_a_longest_of_1": {"N#2": "-0.51 -0.86 -0.02", "O#3": "0.17 -0.04 0.01", "O#4": "-0.12 0.11 -0.01", "O#5": "-0.05 -0.07 -0.01", "Zn#6": "0.00 0.08 -0.02", "Zn#7": "0.08 0.04 0.02"}, "changes_of_bonds_with_those_moves": {"N#2–Zn#6": -0.87, "N#2–Zn#7": 0.9, "Al#1–O#3": -0.1}, "direction_of_N#2's_move": "89° from the c axis", "isotopes_in_r²SCAN": [{"change": "¹⁵N in place of ¹⁴N at N#2", "wavenumber_cm⁻¹": 597, "shift_cm⁻¹": -15.4}]}, {"r²SCAN_wavenumber_cm⁻¹": 602, "degeneracy": 1, "lies": "3% above the host's phonon bands, but so near them that the longest longitudinal optical waves, which the cell lacks, may reach it", "motion": "It mainly stretches Zn#8–N#2.", "shares_of_its_kinetic_energy": {"N#2": 0.72, "O#5": 0.04, "Zn#8": 0.03}, "moves_for_a_longest_of_1": {"N#2": "0.26 -0.17 0.95", "O#3": "-0.08 -0.02 0.08", "O#4": "-0.03 0.09 0.08", "O#5": "0.13 -0.08 -0.17", "Zn#6": "-0.01 0.05 -0.02", "Zn#8": "0.01 0.00 -0.10"}, "changes_of_bonds_with_those_moves": {"N#2–Zn#6": -0.5, "N#2–Zn#7": -0.46, "N#2–Zn#8": 1.03, "Al#1–O#5": -0.13}, "direction_of_N#2's_move": "18° from the c axis", "isotopes_in_r²SCAN": [{"change": "¹⁵N in place of ¹⁴N at N#2", "no_value": "It then mixes with other modes, or no longer counts as local."}]}, {"r²SCAN_wavenumber_cm⁻¹": 338, "degeneracy": 1, "lies": "in the gap between the host's phonon bands, from 269 to 379 cm⁻¹", "shares_of_its_kinetic_energy": {"Al#1": 0.31, "N#2": 0.09, "O#5": 0.08, "Zn#8": 0.07, "Zn#7": 0.07, "O#3": 0.07, "Zn#6": 0.07, "O#4": 0.06}, "moves_for_a_longest_of_1": {"Al#1": "-0.82 0.47 0.31", "N#2": "-0.61 0.34 0.27", "O#3": "-0.57 0.23 0.13", "O#4": "-0.45 0.37 0.10", "O#5": "-0.53 0.31 0.28", "Zn#6": "0.06 -0.30 0.05", "Zn#7": "0.30 0.09 0.05", "Zn#8": "0.08 -0.04 -0.31", "Zn#9": "0.07 -0.04 0.05"}, "changes_of_bonds_with_those_moves": {"Al#1–N#2": 0.26, "N#2–Zn#6": 0.59, "N#2–Zn#7": 0.61, "N#2–Zn#8": 0.63}, "direction_of_Al#1's_move": "72° from the c axis", "isotopes_in_r²SCAN": [{"change": "¹⁵N in place of ¹⁴N at N#2", "wavenumber_cm⁻¹": 337, "shift_cm⁻¹": -1.1}]}, {"r²SCAN_wavenumber_cm⁻¹": 317, "degeneracy": 1, "lies": "in the gap between the host's phonon bands, from 269 to 379 cm⁻¹", "shares_of_its_kinetic_energy": {"Al#1": 0.33, "O#3": 0.15, "O#4": 0.15, "Zn#10": 0.07, "Zn#11": 0.07, "O#5": 0.05}, "moves_for_a_longest_of_1": {"Al#1": "-0.52 -0.85 -0.08", "N#2": "-0.05 -0.08 -0.01", "O#3": "-0.47 -0.73 -0.16", "O#4": "-0.45 -0.75 0.05", "O#5": "-0.27 -0.41 -0.07", "Zn#6": "-0.04 0.11 -0.02", "Zn#7": "0.12 0.03 0.02", "Zn#10": "0.21 0.22 0.05", "Zn#11": "0.08 0.29 -0.04"}, "changes_of_bonds_with_those_moves": {"N#2–Zn#6": -0.18, "N#2–Zn#7": 0.2}, "direction_of_Al#1's_move": "85° from the c axis"}, {"r²SCAN_wavenumber_cm⁻¹": 311, "degeneracy": 1, "lies": "in the gap between the host's phonon bands, from 269 to 379 cm⁻¹", "shares_of_its_kinetic_energy": {"Al#1": 0.3, "O#5": 0.16, "O#4": 0.11, "O#3": 0.09, "Zn#9": 0.08}, "moves_for_a_longest_of_1": {"Al#1": "0.21 -0.23 0.95", "N#2": "0.00 -0.01 0.10", "O#3": "0.20 -0.06 0.68", "O#4": "0.07 -0.28 0.72", "O#5": "0.30 -0.23 0.88", "Zn#6": "-0.02 0.07 -0.02", "Zn#7": "-0.05 -0.02 -0.01", "Zn#8": "0.07 -0.04 -0.13", "Zn#9": "-0.23 0.14 -0.20"}, "changes_of_bonds_with_those_moves": {"N#2–Zn#6": -0.12, "N#2–Zn#8": 0.23}, "direction_of_Al#1's_move": "18° from the c axis"}], "light_atoms_in_r²SCAN": [{"atom": "N#2", "neighbours_Å": {"Al#1": 1.81, "Zn#6": 1.939, "Zn#7": 1.94, "Zn#8": 1.946}, "principal_axes": [{"axis": "-0.82 0.48 0.30", "force_constant_eV/Å²": 26.0, "own_wavenumber_cm⁻¹": 711, "quartiles_cm⁻¹": [640, 800, 800]}, {"axis": "0.51 0.86 0.01", "force_constant_eV/Å²": 16.6, "own_wavenumber_cm⁻¹": 568, "quartiles_cm⁻¹": [610, 610, 610]}, {"axis": "0.25 -0.16 0.95", "force_constant_eV/Å²": 15.8, "own_wavenumber_cm⁻¹": 554, "quartiles_cm⁻¹": [530, 600, 600]}]}, {"atom": "Al#1", "neighbours_Å": {"N#2": 1.81, "O#3": 1.812, "O#4": 1.813, "O#5": 1.814}, "principal_axes": [{"axis": "-0.84 0.47 0.27", "force_constant_eV/Å²": 27.8, "own_wavenumber_cm⁻¹": 529, "quartiles_cm⁻¹": [340, 400, 800]}, {"axis": "0.49 0.87 0.00", "force_constant_eV/Å²": 22.3, "own_wavenumber_cm⁻¹": 474, "quartiles_cm⁻¹": [320, 400, 660]}, {"axis": "0.23 -0.13 0.96", "force_constant_eV/Å²": 21.6, "own_wavenumber_cm⁻¹": 467, "quartiles_cm⁻¹": [310, 390, 650]}]}], "bonds_by_method_Å": {"Al#1–N#2": {"r²SCAN": 1.81, "HSE06": 1.805, "PBEsol": 1.821, "RPBE": 1.807}}, "host_crystal": {"primitive_cell_Å": ["3.2354 0.0000 0.0000", "-1.6177 2.8020 0.0000", "0.0000 0.0000 5.2115"], "supercell_matrices": {"72 sites": [[-1, -3, -1], [1, 3, -1], [3, 0, -1]]}}, "run_times": ["r²SCAN relaxation, force constants and local modes, in VASP, in the small cell (72 atoms): 7,605 s on 16 vCPUs (AMD EPYC).", "HSE06 relaxation and displacements, in VASP, in the small cell (72 atoms): 3,419 s on 32 vCPUs (AMD EPYC).", "PBEsol relaxation and displacements, in VASP, in the small cell (72 atoms): 500 s on 16 vCPUs (AMD EPYC).", "RPBE relaxation and displacements, in VASP, in the small cell (72 atoms): 776 s on 16 vCPUs (Intel Xeon).", "r²SCAN single point at another spin, in VASP, in the small cell (72 atoms): 343 s on 16 vCPUs (AMD EPYC)."]}